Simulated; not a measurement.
{"material": "Fm-3m CoSi₂(110) on Pnma YFeO₃(100)", "family": "metals on semiconductors and insulators", "design": {"substrate": "YFeO3", "film": "CoSi2", "fit": 1}, "method": "One abrupt interface between two stoichiometric slabs in vacuum, at 0 K, with the film strained to the substrate. Indices are on the axes of each space group's standard setting. Each crystal was relaxed beforehand in r²SCAN+rVV10 in VASP. The learned potential PET-MAD ranked its faces and endings, and with D3 chose the arrangement, and but for magnetic metals and some other magnets set the film's thinning and inner displacements and each slab's far face, which DFT holds as they are. r²SCAN+rVV10 in our DFT code (PAW, 480 eV, dipole correction) relaxed up to 6 Å on each side of the interface, and the same atoms of each slab alone, for up to three pairs of endings. The values are those of the pair with the highest work of separation less the cost of its two cuts, which is the potential's less what the bare slabs gain in DFT. Band edges are those of the unstrained bulk crystals in HSE06, plus any spin–orbit shift from r²SCAN in VASP, lined up by the atoms' potentials in each slab's middle, and followed to the interface along any field there.", "check_against_measurements": {"summary": "The barriers were compared with published measurements on 249 pairs, whatever face was measured and with a pair's two barriers related by its measured gap, and were 0.45 eV off for electrons and 0.53 for holes (root mean square), with the largest misses on wide gaps. Their differences between two substrates under one metal beat predicting none, though for electrons only narrowly without the gaps of over 5 eV, but those between two metals on one substrate didn't: they were 0.44 eV off against 0.38, though 70% of those measured at 0.2 eV or more had the right sign. The works were compared with those of 62 pairs, mostly from liquid drops on ceramics or glass and then raised by 28% (the median by which the solid metals' calculated surface energies exceed their liquids' measured surface tensions), and were 0.76 J/m² too high on average, most of all on nitrides, SiC and diamond, and their differences were worse than predicting none (1.04 against 0.54 J/m²). The dipole is unchecked. Where two metals' barriers were calculated to differ by 0.65 eV or more, the measured difference was typically a third of that, so a ranking of metals is the calculation's, and may not hold in real contacts. The 25 electron barriers that were calculated at 0.6 eV or less, with 1.5 eV or more for holes, were 0.5 eV too low on average. About a fifth of the library was added after this comparison: most of its magnets, ordered alloys and semimetals, every crystal of over 24 atoms, and those with Pr, Nd or a noble gas. Eleven electron barriers with those metals, seven of them Cr's, were then 0.77 eV off, or 0.43 without Cr on BN, which was 2.2 eV too low. Three more were stopped unfinished.", "properties": {"electron barrier": {"bar": "missed, with an error in a change of substrate of 0.63 eV, against a bar of 0.40 and 1.31 for predicting no change", "least_change_taken_as_resolved": "0.65 eV"}, "hole barrier": {"bar": "missed, with an error in a change of substrate of 0.80 eV, against a bar of 0.40 and 1.71 for predicting no change", "least_change_taken_as_resolved": "0.8 eV"}}, "failed": {"a barrier's change between two metals on one substrate": "an error of 0.44 eV, against a bar of 0.40 and 0.38 for predicting no change", "work of separation": "an error in a change of 1.04 J/m², against a bar of 0.45 and 0.54 for predicting no change"}}, "known_limit": "Against measurements of liquid metals on crystals with a gap, this method's works of separation did worse than predicting no change. They are those of ideal, clean faces, and can be many times the measured ones, above all on diamond, SiC and nitrides.", "warnings": ["HSE06 can miss a magnet's gap by over 1 eV. It makes those of iron(III)'s and chromium(III)'s oxides too wide, and those of manganese(II)'s compounds too narrow.", "Nothing tests how far the two crystals would react in time, or whether this interface could be grown. Other faces, endings or oxygen contents can give very different values."], "substrate": {"formula": "YFeO3", "space_group": "Pnma", "lattice_lengths_A": [5.588, 7.568, 5.253], "face": "(100)", "cells_in_the_ending": 1, "outer_planes_before_relaxing": "O₂, YO at 0.8 Å, Fe₂O at 1.2 Å, Y at 1.5 Å", "on_the_relaxed_bare_face": "each element's outermost atom lies at a depth of 0.0 Å for O, 0.6 Å for Y and 0.9 Å for Fe", "space_group_note": "The group is that without the spins. The cell was relaxed in a magnetic order of lower symmetry.", "hse06_gap_eV": 3.63, "r2scan_rvv10_gap_without_spin_orbit_coupling_eV": 1.64, "spin_orbit_coupling_included": false, "bare_ionisation_energy_eV": 6.86, "bare_electron_affinity_eV": 3.23}, "film": {"formula": "CoSi2", "space_group": "Fm-3m", "lattice_lengths_A": [5.308, 5.308, 5.308], "face": "(110)", "cells_in_the_ending": 1, "outer_planes_before_relaxing": "CoSi₂, CoSi₂ at 1.9 Å", "on_the_relaxed_bare_face": "each element's outermost atom lies at a depth of 0.0 Å for Co and 0.1 Å for Si", "note": "The lattice lengths are the unstrained crystal's, and the bare levels the strained film's.", "bare_work_function_eV": 5.02}, "fit": "2 cells of CoSi₂(110) on 1 of YFeO₃(100), with [001] along [001], in 39.8 Å² and 122 atoms; the film is strained by +0.8% and −1.0% in the plane and +0.4% along its normal", "values": {"electron_barrier_eV": 1.07, "hole_barrier_eV": 2.56, "work_of_separation_J_per_m2": 2.14, "shortest_distance_across_A": 1.68, "interface_dipole_eV": 0.72}, "standard_errors": {}, "definitions": {"electron_barrier_eV": "The substrate's conduction edge less the Fermi level.", "hole_barrier_eV": "The Fermi level less the substrate's valence edge.", "work_of_separation_J_per_m2": "The energy to part the interface into two relaxed slabs, with the film still strained.", "shortest_distance_across_A": "The shortest distance between an atom of the substrate and one of the film.", "interface_dipole_eV": "How far joining raises the film's levels against the substrate's, from where a common vacuum level puts them."}, "search": ["the learned potential PET-MAD, with D3's dispersion, relaxed 32 placings, and has a work of separation of 1.80 J/m² for this one", "YFeO₃ ends, before relaxing and in one cell of its face, in O₂, YO at 0.8 Å, Fe₂O at 1.2 Å, Y at 1.5 Å", "CoSi₂ ends, before relaxing and in one cell of its face, in CoSi₂, CoSi₂ at 1.9 Å", "the potential has no spin, and was given Ga in place of Fe"], "other_endings": [], "bonding": "shortest distance across 1.68 Å (Si–O, the film's atom first); contacts within 1.17 times their covalent radii and 0.7 Å of both atoms' shortest: Si–O 5.0 per nm² at 1.68 Å, Co–O 5.0 per nm² at 2.10–2.24 Å, Si–Fe 5.0 per nm² at 2.76 Å, Co–Fe 5.0 per nm² at 2.86 Å, Si–Y 5.0 per nm² at 3.26 Å", "magnetism": ["bulk YFeO₃ is antiferromagnetic, with 4.0 µB on Fe, which came lowest from 4 collinear starts in VASP's r²SCAN before it was relaxed, by 82 meV for each magnetic atom; longer and non-collinear orders weren't tried, and the real crystal's may differ", "in our DFT code's spheres, which differ from VASP's, its magnetic atoms nearest the interface have 3.3 µB on Fe, against 3.6 µB on Fe at the bare face; inside the slab they have 3.8 µB on Fe", "YFeO₃'s cells are counted as magnetic ones, and its slab's moments needn't cancel", "YFeO₃'s edges leave out spin–orbit coupling", "with spins started as in the bulk, the joined cell has 0.0 µB, and its parts 0.0"], "moments_of_the_structures_atoms_bohr_magnetons": [0.18, -0.18, -0.0, -0.0, -3.6, 3.6, 0.0, -0.0, -0.01, 0.01, 0.06, -0.05, 0.0, 0.0, 3.74, -3.74, -0.0, 0.0, -0.01, 0.01, 0.02, -0.02, 0.0, -0.0, -3.79, 3.79, -0.0, -0.0, 0.01, -0.01, -0.01, 0.01, -0.0, -0.0, 3.79, -3.79, 0.0, 0.0, -0.01, 0.01, 0.01, -0.01, 0.0, 0.0, -3.79, 3.79, -0.0, -0.0, 0.01, -0.01, -0.01, 0.01, -0.0, -0.0, 3.79, -3.79, 0.0, 0.0, -0.0, 0.0, 0.01, -0.01, -0.0, -0.0, -3.79, 3.79, -0.0, 0.0, 0.06, -0.06, 0.04, -0.04, 0.0, -0.0, 3.26, -3.26, -0.0, -0.0, -0.02, 0.02, -0.0, 0.0, 0.0, -0.0, 0.0, 0.0, -0.0, 0.0, 0.0, 0.01, -0.0, 0.0, 0.0, -0.0, 0.0, -0.01, -0.0, -0.0, 0.0, 0.0, 0.0, -0.0, -0.0, -0.0, 0.0, 0.0, -0.0, 0.0, -0.0, -0.0, -0.01, -0.0, 0.0, 0.0, 0.0, -0.0, 0.0, 0.0, -0.0, -0.0, -0.0, -0.0], "structure": {"cell_A": [[5.253, 0.0, 0.0], [0.0, 7.568, 0.0], [0.0, 0.0, 48.0]], "symbols": "O O Y O Fe Fe O Y O O O O Y O Fe Fe O Y O O O O Y O Fe Fe O Y O O O O Y O Fe Fe O Y O O O O Y O Fe Fe O Y O O O O Y O Fe Fe O Y O O O O Y O Fe Fe O Y O O O O Y O Fe Fe O Y O O Co Si Si Co Si Si Co Si Si Co Si Si Co Si Si Co Si Si Co Si Si Co Si Si Co Si Si Co Si Si Co Si Si Co Si Si Co Si Si Co Si Si", "substrate_atoms": 80, "positions_from_the_learned_potential_A": [[4.38, 3.64, 6.97], [4.38, 0.15, 6.97], [5.13, 5.68, 7.59], [2.1, 1.89, 7.58], [2.77, 0.13, 7.94], [2.77, 3.66, 7.94], [2.96, 5.67, 7.91], [5.23, 1.89, 8.07], [1.09, 4.18, 8.91], [1.09, 7.17, 8.91], [3.65, 3.39, 9.61], [3.65, 0.38, 9.62], [2.5, 5.68, 10.21], [0.59, 1.89, 10.36], [0.04, 0.03, 10.59], [0.04, 3.75, 10.59], [4.73, 5.68, 10.71], [2.74, 1.89, 11.01], [1.6, 4.21, 11.72], [1.6, 7.14, 11.72], [4.24, 3.35, 12.28], [4.24, 0.43, 12.28], [0.1, 5.68, 12.98], [2.05, 1.89, 13.16], [2.63, 0.0, 13.37], [2.63, 3.78, 13.37], [3.21, 5.68, 13.59], [5.15, 1.89, 13.77], [1.01, 4.21, 14.47], [1.01, 7.14, 14.47], [3.64, 3.35, 15.08], [3.64, 0.43, 15.08], [2.53, 5.68, 15.78], [0.58, 1.89, 15.95], [0.0, 0.0, 16.17], [0.0, 3.78, 16.17], [4.67, 5.68, 16.39], [2.73, 1.89, 16.56], [1.62, 4.21, 17.26], [1.62, 7.14, 17.26], [4.24, 3.35, 17.87], [4.24, 0.43, 17.87], [0.1, 5.68, 18.57], [2.05, 1.89, 18.75], [2.63, 0.0, 18.96], [2.63, 3.78, 18.96], [3.21, 5.68, 19.18], [5.15, 1.89, 19.36], [1.01, 4.21, 20.06], [1.01, 7.14, 20.06], [3.64, 3.35, 20.66], [3.64, 0.43, 20.66], [2.53, 5.68, 21.36], [0.58, 1.89, 21.54], [0.0, 0.0, 21.76], [0.0, 3.78, 21.76], [4.67, 5.68, 21.97], [2.73, 1.89, 22.15], [1.62, 4.21, 22.85], [1.62, 7.14, 22.85], [4.24, 3.38, 23.46], [4.24, 0.41, 23.47], [0.11, 5.68, 24.12], [2.09, 1.89, 24.37], [2.63, 7.56, 24.52], [2.63, 3.8, 24.52], [3.21, 5.68, 24.78], [5.16, 1.89, 24.88], [1.03, 4.21, 25.61], [1.03, 7.14, 25.61], [3.64, 3.39, 26.26], [3.64, 0.4, 26.26], [2.6, 5.68, 26.95], [0.51, 1.89, 27.08], [0.01, 7.53, 27.24], [0.01, 3.82, 27.24], [4.79, 5.68, 27.57], [2.67, 1.89, 27.7], [1.69, 4.03, 28.25], [1.69, 7.33, 28.25], [5.18, 5.68, 41.03], [1.21, 0.01, 40.97], [3.91, 0.01, 40.97], [2.56, 0.0, 39.14], [3.88, 5.68, 39.18], [1.24, 5.68, 39.19], [5.19, 5.68, 37.31], [1.24, 0.0, 37.27], [3.88, 0.0, 37.27], [2.56, 0.0, 35.42], [3.88, 5.68, 35.42], [1.25, 5.68, 35.42], [5.2, 5.68, 33.53], [1.24, 0.0, 33.56], [3.88, 7.56, 33.55], [2.55, 7.57, 31.65], [3.86, 5.68, 31.7], [1.21, 5.68, 31.62], [5.01, 5.68, 29.79], [1.18, 7.55, 29.9], [3.98, 0.06, 29.94], [5.18, 1.9, 41.03], [1.21, 3.79, 40.97], [3.91, 3.79, 40.97], [2.56, 3.79, 39.14], [3.88, 1.9, 39.18], [1.24, 1.9, 39.19], [5.19, 1.89, 37.31], [1.24, 3.79, 37.27], [3.88, 3.79, 37.27], [2.56, 3.79, 35.42], [3.88, 1.9, 35.42], [1.25, 1.9, 35.42], [5.19, 1.89, 33.54], [1.24, 3.79, 33.56], [3.88, 3.79, 33.55], [2.55, 3.79, 31.65], [3.88, 1.89, 31.71], [1.25, 1.9, 31.69], [5.17, 1.89, 29.81], [1.18, 3.82, 29.9], [3.98, 3.73, 29.94]], "relaxed_positions_A": [[4.38, 3.64, 6.97], [4.38, 0.15, 6.97], [5.13, 5.68, 7.59], [2.1, 1.89, 7.58], [2.77, 0.13, 7.94], [2.77, 3.66, 7.94], [2.96, 5.67, 7.91], [5.23, 1.89, 8.07], [1.09, 4.18, 8.91], [1.09, 7.17, 8.91], [3.65, 3.39, 9.61], [3.65, 0.38, 9.62], [2.5, 5.68, 10.21], [0.59, 1.89, 10.36], [0.04, 0.03, 10.59], [0.04, 3.75, 10.59], [4.73, 5.68, 10.71], [2.74, 1.89, 11.01], [1.6, 4.21, 11.72], [1.6, 7.14, 11.72], [4.24, 3.35, 12.28], [4.24, 0.43, 12.28], [0.1, 5.68, 12.98], [2.05, 1.89, 13.16], [2.63, 0.0, 13.37], [2.63, 3.78, 13.37], [3.21, 5.68, 13.59], [5.15, 1.89, 13.77], [1.01, 4.21, 14.47], [1.01, 7.14, 14.47], [3.64, 3.35, 15.08], [3.64, 0.43, 15.08], [2.53, 5.68, 15.78], [0.58, 1.89, 15.95], [0.0, 0.0, 16.17], [0.0, 3.78, 16.17], [4.67, 5.68, 16.39], [2.73, 1.89, 16.56], [1.62, 4.21, 17.26], [1.62, 7.14, 17.26], [4.24, 3.35, 17.87], [4.24, 0.43, 17.87], [0.1, 5.68, 18.57], [2.05, 1.89, 18.75], [2.63, 0.0, 18.96], [2.63, 3.78, 18.96], [3.21, 5.68, 19.18], [5.15, 1.89, 19.36], [1.01, 4.21, 20.06], [1.01, 7.14, 20.06], [3.64, 3.35, 20.66], [3.64, 0.43, 20.66], [2.53, 5.68, 21.36], [0.58, 1.89, 21.54], [0.0, 0.0, 21.76], [0.0, 3.78, 21.76], [4.67, 5.68, 21.97], [2.73, 1.89, 22.15], [1.62, 4.21, 22.85], [1.62, 7.14, 22.85], [4.24, 3.33, 23.46], [4.24, 0.45, 23.46], [0.11, 5.68, 24.17], [2.01, 1.89, 24.37], [2.62, 7.57, 24.53], [2.62, 3.78, 24.53], [3.22, 5.68, 24.77], [5.12, 1.89, 25.0], [1.01, 4.21, 25.66], [1.01, 7.15, 25.66], [3.64, 3.35, 26.22], [3.64, 0.43, 26.22], [2.51, 5.68, 26.88], [0.44, 1.89, 27.39], [-0.07, 7.51, 27.47], [-0.06, 3.84, 27.47], [4.71, 5.68, 27.69], [2.68, 1.89, 27.56], [1.91, 4.02, 28.35], [1.91, 7.33, 28.35], [5.2, 5.68, 41.02], [1.22, 0.01, 40.96], [3.92, 0.0, 40.96], [2.57, -0.0, 39.13], [3.89, 5.68, 39.18], [1.26, 5.68, 39.18], [5.2, 5.67, 37.3], [1.26, 0.0, 37.26], [3.9, -0.0, 37.26], [2.58, 0.0, 35.41], [3.89, 5.68, 35.41], [1.27, 5.68, 35.41], [5.2, 5.68, 33.52], [1.25, 0.0, 33.54], [3.89, 7.57, 33.54], [2.56, 7.58, 31.62], [3.85, 5.68, 31.72], [1.2, 5.68, 31.63], [5.0, 5.68, 29.77], [1.21, 7.5, 29.87], [3.96, 0.07, 29.93], [5.2, 1.9, 41.02], [1.22, 3.79, 40.96], [3.92, 3.79, 40.96], [2.57, 3.78, 39.13], [3.89, 1.89, 39.18], [1.26, 1.89, 39.18], [5.2, 1.89, 37.3], [1.26, 3.78, 37.26], [3.9, 3.78, 37.26], [2.58, 3.79, 35.41], [3.89, 1.89, 35.41], [1.27, 1.89, 35.41], [5.21, 1.89, 33.49], [1.25, 3.79, 33.54], [3.89, 3.79, 33.54], [2.56, 3.78, 31.62], [3.89, 1.89, 31.67], [1.23, 1.89, 31.58], [5.16, 1.89, 29.56], [1.21, 3.86, 29.87], [3.96, 3.71, 29.93]], "largest_force_eV_per_A": 0.074}, "run_times": ["structure search with the learned potential PET-MAD and D3 (122 atoms): 281 s on 16 vCPUs (AMD EPYC).", "r²SCAN+rVV10 potentials and edges of a bulk crystal in our DFT code (20 atoms): 20 s on 16 vCPUs (Intel Xeon).", "HSE06 band edges of a bulk crystal in our DFT code (20 atoms): 21 s on 16 vCPUs (AMD EPYC).", "r²SCAN+rVV10 relaxation of a slab in our DFT code, 3 runs (42 to 122 atoms): 65 to 3,223 s each on 16 vCPUs (Intel Xeon).", "r²SCAN+rVV10 single point of a slab in our DFT code (122 atoms): 370 s on 60 vCPUs (AMD EPYC).", "r²SCAN+rVV10 single point of a slab in our DFT code, 2 runs (42 to 80 atoms): 34 to 199 s each on 16 vCPUs (Intel Xeon)."]}